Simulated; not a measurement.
{"formula": "Fr6PoO6", "space_group": "R-3", "property": "band gap", "method": {"name": "HSE06, without phonons or spin–orbit coupling, but for the values that name the coupling", "program": "dft", "known_error": "In our tests on 150 semiconductors to which it gave 1 to 4 eV, HSE06 missed the measured gap by 0.3 eV on average, and was up to about 1 eV too narrow in ionic ones."}, "notes": ["The change that spin–orbit coupling makes to the gap is from HSE06 made self-consistent with it.", "The remaining notes are on the crystal's structure and ground state.", "Nearly all the compounds of Fr and Po from which the hull is built are copies of like elements' compounds, so a missing competing phase is likelier than usual."], "values": {"band_gap_eV": 2.39, "gap_type": "direct", "valence_top_at": "Γ", "conduction_bottom_at": "Γ", "least_direct_gap_eV": 2.39, "band_gap_with_spin_orbit_eV": 2.38, "least_direct_gap_with_spin_orbit_eV": 2.38}, "structure": {"cell": {"a": 10.752, "c": 9.966}, "sites": [["Fr", "18f", 0.046, 0.2424, 0.6677], ["Po", "3a", 0, 0, 0], ["O", "18f", 0.0242, 0.1696, 0.1209]], "relaxed_in": "r²SCAN+rVV10", "starting_structure": "a guess, made by putting other elements into another crystal's structure, with its cell estimated from like compounds, by learned potentials and a fit to DFT's volumes"}, "ground_state": {"method": "r²SCAN+rVV10", "program": "dft", "energy_above_hull_meV_per_atom": 0, "band_gap_eV": 1.52, "band_gap_with_spin_orbit_eV": 1.52, "magnetic_order": "none"}, "run_times": {"this_property": ["HSE06 single point with band energies (13 atoms, 54 k-points, bands at 3 k-points): 50 s on 32 vCPUs (Intel Xeon).", "HSE06 single point (13 atoms, 3×3×3 k-mesh): 45 s on 16 vCPUs (Intel Xeon).", "HSE06+SOC single point (13 atoms, 3×3×3 k-mesh): 5.9 min on 32 vCPUs (Intel Xeon).", "Together these used 3.8 vCPU-hours."]}}